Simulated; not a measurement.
{"formula": "Cs2NaCmBr6", "space_group": "Fm-3m", "property": "Bader charges", "method": {"name": "r²SCAN+rVV10, with Bader's analysis of the density", "program": "our DFT code", "known_error": "In our tests on over 100 crystals, our DFT code's and VASP's mean charges of an element differed by 0.01 e in the median, and by about 0.3 e at most, in perchlorates, where our DFT code's match a calculation with all the electrons."}, "notes": ["A Bader charge is not an oxidation state: in a salt it's usually smaller, and in an alloy it also counts how the atoms share the space.", "Our own script averages the atoms' charges, and gives any maximum of the density on a bond between two like atoms of a non-metal or metalloid to those atoms.", "The values leave out spin–orbit coupling.", "The remaining notes are on the crystal's structure and ground state.", "Nearly all the compounds of Cm from which the hull is built are copies of like elements' compounds, so a missing competing phase is likelier than usual.", "The gap of a halide in r²SCAN+rVV10 is typically 25 to 35% too narrow, by our tests.", "With spin–orbit coupling a gap in r²SCAN+rVV10 is usually too narrow, so it needn't be nearer the real one than the gap without.", "r²SCAN+rVV10 can choose the wrong magnetic order, or give one to a crystal that really has none."], "caution": "The crystal's structure or ground state is in some doubt; see the notes after the results.", "structure": {"cell": {"a": 11.319}, "sites": [["Cs", "8c", 0.25, 0.25, 0.25], ["Na", "4a", 0, 0, 0], ["Cm", "4b", 0.5, 0.5, 0.5], ["Br", "24e", 0.2504, 0, 0]], "relaxed_in": "r²SCAN+rVV10", "starting_structure": "a guess, made by putting other elements into another crystal's structure, with its cell estimated from like compounds, by learned potentials and a fit to DFT's volumes"}, "values": {"mean_charges_e": {"Cs": 0.88, "Na": 0.87, "Cm": 1.92, "Br": -0.76}, "mean_basin_volumes_Å3": {"Cs": 41.7, "Na": 8.8, "Cm": 19.5, "Br": 41.6}}, "ground_state": {"method": "r²SCAN+rVV10", "program": "our DFT code", "energy_above_hull_meV_per_atom": 0, "magnetic_order": "ferromagnetic", "kind_of_order_is_decided_in_this_method": false}, "notes_on_the_results": {"notes": ["The remaining notes are on the crystal's structure and ground state.", "The magnetic order is undecided, since the lowest states are too close to rank with confidence. The spins lie 8.0 Å or more apart and hardly couple, so they would be paramagnetic at all but the lowest temperatures.", "The gap depends on the order: in r²SCAN+rVV10 and on the same k-points, another state, with opposed spins and no net moment, has a gap that is 0.08 eV wider."]}, "run_times": {"this_property": ["Our DFT code, r²SCAN+rVV10 single point with Bader charges (10 atoms, 128 k-points, spin-polarised): 88 s on 4 vCPUs (Intel Xeon)."]}}